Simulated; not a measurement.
{"formula": "Cs2CoAt4", "space_group": "P2_1/m", "property": "altermagnetism and spin splitting", "method": {"name": "r²SCAN+rVV10", "program": "dft", "known_error": "Its classing of a given order agreed with a second analysis for all 137 antiferromagnets in our tests, so it is as sure as the calculated order and structure."}, "notes": ["In the calculated order, spins are opposed in half of the Co–Co pairs at 7.09 Å and in half at 7.61 Å. The real crystal's pattern can be another.", "The values leave out spin–orbit coupling.", "The remaining notes are on the crystal's structure and ground state.", "Nearly all the compounds of At from which the hull is built are copies of like elements' compounds, so a missing competing phase is likelier than usual.", "Spin–orbit coupling, left out unless a result names it, is strong in At. In our r²SCAN tests it raised four astatides' formation energies by 0.2 eV per At atom, lowered KAtF₄'s by as much, and narrowed the astatides' gaps by up to 0.9 eV.", "Without a U, the gap in r²SCAN+rVV10 of a compound with moments on an open d shell can be several times too narrow.", "With spin–orbit coupling a gap in r²SCAN+rVV10 is usually too narrow, so it needn't be nearer the real one than the gap without.", "r²SCAN+rVV10 can choose the wrong magnetic order, or give one to a crystal that really has none."], "caution": "The crystal's structure or ground state is in some doubt; see the notes after the results.", "values": {"is_altermagnet": false, "largest_spin_moment_within_a_sphere_μB": 2.43}, "structure": {"cell": {"a": 7.774, "b": 8.235, "c": 11.133, "beta": 110.9}, "sites": [["Cs", "2e", 0.167, 0.25, 0.4675], ["Cs", "2e", 0.7256, 0.25, 0.899], ["Co", "2e", 0.6036, 0.25, 0.2759], ["At", "2e", 0.2408, 0.25, 0.145], ["At", "2e", 0.6949, 0.25, 0.5346], ["At", "4f", 0.2443, 0.0081, 0.7904]], "relaxed_in": "r²SCAN+rVV10", "starting_structure": "a guess, made by putting other elements into another crystal's structure, with its cell estimated from like compounds, by learned potentials and a fit to DFT's volumes"}, "ground_state": {"method": "r²SCAN+rVV10", "program": "dft", "energy_above_hull_meV_per_atom": 0, "magnetic_order": "antiferromagnetic"}, "notes_on_the_results": {"notes": ["It isn't an altermagnet, since a translation takes one spin's atoms to the other's, which makes the two spins' bands the same at every k-point. None of the orders that were searched is one.", "The remaining notes are on the crystal's structure and ground state.", "The ground state's band edges weren't searched for again with spin–orbit coupling, so its gap with that may be too wide."]}}